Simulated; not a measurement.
{"property": "segregation of a dopant, solute or vacancy to a planar fault", "host": "GaP", "host_structure": "zinc-blende", "fault": "coherent twin boundary on (1 1 1)", "guest": "Cd on a site of Ga, at a charge of −1", "series": ["Guests on sites of Ga at the coherent twin boundary on (1 1 1) in zinc-blende GaP"], "definition": "A segregation energy is that of the cell with the guest at a site, less that with it at the reference, 8.3 Å from the fault's middle. A negative one means that the fault binds the guest. The twin is a rotated one, which keeps the crystal's polarity. The cell has a uniform background of opposite charge, and no free carriers. The record is for this charge alone, which needn't be the stable one. The fault is polar: in r²SCAN an electron's potential energy steps by −0.003 eV across it, as the height rises towards the cation face. So a negative guest lies 0.003 eV higher anywhere below the fault, until free carriers screen the step. Its energies are shifted to count from the crystal on the other side, with the repeated cell's own field taken out. Every method takes r²SCAN's step, so they agree more than they otherwise would. ", "method": "r²SCAN in VASP 6.6.1, with plane waves and PAW, in a fixed periodic cell of 288 sites, in which the faults lie 19 Å apart and the guest 13.4 Å from its images. The learned potential PET-MAD, which knows no charge, relaxed 24 starts, with the guest or its neighbours pushed off each site. r²SCAN relaxed every atom, from each ideal site, shaken and without symmetry. It took the PAW files P, Ga and Cd, and our own optimiser moved the atoms. Any Bader charges are critic2's, on VASP's grid, and any moments are within the PAW spheres. The plane waves had a cutoff of 350 eV, with Gaussian smearing of 0.01 eV, and energies are taken to zero width. The k-mesh was 2×2×1, shifted off Γ. Each final structure was run with and without spin, unless it had closed shells and a gap of over 0.4 eV, and the lower state kept. HSE06 and PBEsol repeated the main sites as single points on r²SCAN's structures, at 350 and 350 eV. The structures were scaled by 1.001 for PBEsol, which brings the pure host to that functional's own volume. HSE06 began from r²SCAN's spin, at the one k-point (¼, ¼, ¼) and with a coarser grid for the orbitals, and its energies add r²SCAN's change from those to its own mesh and grid. There is no spin–orbit coupling, and no vibration or temperature. Neighbours are listed out to 2.89 Å, or to 1.22 times the nearest one's distance if that is more. The clean fault's and the perfect crystal's values are from smaller cells, with their own meshes and cutoffs. VASP's warning BRMIX is harmless where it comes from starting a charged cell with neutral atoms' densities.", "known_errors": "No segregation energy has been checked against a measurement. Wider or longer cells moved ten guests' energies by 0.003 eV (3%) on average, and at most by 0.019. A search with about three times the starts, and harder shakes, changed one of 32 cases drawn at random by over 0.01 eV: an interstitial H, by 0.08. None of those guests had a lone pair. Any checks and tests that are quoted were made in another program, our DFT code, on like cells. On 33 cases in semiconductors, the two programs' segregation energies differed on average by 0.005 eV (2%) in r²SCAN and 0.004 (2%) in HSE06, and at most by 0.04 of 1.5 eV.", "segregation_energy_on_the_site_nearest_the_fault's_middle_eV": {"r2SCAN": -0.029, "HSE06": -0.029, "PBEsol": -0.02}, "agreement": "The methods agree on the sign. They span 0.009, or 35% of their mean size.", "sites": [{"height_ang": -1.19, "segregation_energy_eV": {"r2SCAN": -0.029, "HSE06": -0.029, "PBEsol": -0.02}, "r2SCAN": {"without_the_guest": {"stacking": "hexagonal", "neighbours_ang": "3 P at 2.369, 1 P at 2.378"}, "neighbours_ang": "3 P at 2.500, 1 P at 2.506", "move_off_the_site_ang": 0.01, "bader_charge_e": 0.6, "gap_on_a_mesh_that_misses_the_band_edges_eV": 1.69}}, {"height_ang": 1.98, "segregation_energy_eV": {"r2SCAN": -0.009, "HSE06": -0.008, "PBEsol": -0.001}, "r2SCAN": {"without_the_guest": {"stacking": "cubic", "neighbours_ang": "4 P at 2.368"}, "neighbours_ang": "1 P at 2.498, 3 P at 2.503", "move_off_the_site_ang": 0.0, "bader_charge_e": 0.6, "gap_on_a_mesh_that_misses_the_band_edges_eV": 1.69}}, {"height_ang": -4.35, "segregation_energy_eV": {"r2SCAN": 0.006}, "r2SCAN": {"without_the_guest": {"stacking": "cubic", "neighbours_ang": "4 P at 2.367"}, "neighbours_ang": "4 P at 2.495", "move_off_the_site_ang": 0.01, "bader_charge_e": 0.6, "gap_on_a_mesh_that_misses_the_band_edges_eV": 1.73}}, {"height_ang": 5.13, "segregation_energy_eV": {"r2SCAN": 0.002}, "r2SCAN": {"without_the_guest": {"stacking": "cubic", "neighbours_ang": "4 P at 2.367"}, "neighbours_ang": "4 P at 2.496", "move_off_the_site_ang": 0.0, "bader_charge_e": 0.6, "gap_on_a_mesh_that_misses_the_band_edges_eV": 1.72}}, {"height_ang": -7.5, "segregation_energy_eV": {"r2SCAN": 0.003}, "r2SCAN": {"without_the_guest": {"stacking": "cubic", "neighbours_ang": "4 P at 2.367"}, "neighbours_ang": "3 P at 2.496, 1 P at 2.500", "move_off_the_site_ang": 0.0, "bader_charge_e": 0.6, "gap_on_a_mesh_that_misses_the_band_edges_eV": 1.75}}, {"height_ang": 8.29, "role": "the reference", "stands_at_eV": 0.0, "r2SCAN": {"without_the_guest": {"stacking": "cubic", "neighbours_ang": "4 P at 2.367"}, "neighbours_ang": "3 P at 2.495, 1 P at 2.500", "move_off_the_site_ang": 0.0, "bader_charge_e": 0.6, "gap_on_a_mesh_that_misses_the_band_edges_eV": 1.75}}], "clean_fault_r2SCAN": {"energy_mJ_per_m2": 20.4, "expansion_along_the_normal_ang": 0.013, "volume_for_each_site_ang3": 20.43}, "perfect_crystal_r2SCAN": {"space_group": "F-43m (216)", "unstrained_cell_to_which_the_indices_refer": {"a_ang": 5.466, "b_ang": 5.466, "c_ang": 5.466, "alpha": 90.0, "beta": 90.0, "gamma": 90.0}, "bulk_modulus_at_fixed_shape_and_sites_GPa": 91, "unstrained_gap_on_its_own_denser_mesh_eV": 1.9}, "structures_r2SCAN": {"about": "The atoms are those nearest the guest, in Å from it, with z along the fault's normal.", "cell_ang": [[11.596, -6.695, 0.0], [0.0, 13.39, 0.0], [0.0, 0.0, 37.899]], "at_a_height_of_-1.19_ang": ["Cd 0.000 0.000 0.000", "P 2.035 1.175 -0.852", "P 0.000 -2.350 -0.852", "P -2.035 1.175 -0.853", "P 0.000 0.000 2.506", "Ga 1.966 3.351 -0.034", "Ga 3.885 0.027 -0.033", "Ga -1.919 -3.378 -0.033", "Ga 1.920 -3.377 -0.033", "Ga -3.885 0.027 -0.034", "Ga -1.965 3.351 -0.034", "Ga 1.928 1.113 3.186", "Ga 0.000 -2.227 3.186", "Ga -1.928 1.113 3.186", "Ga 1.961 1.132 -3.176", "Ga 0.000 -2.264 -3.176", "Ga -1.961 1.132 -3.176"], "at_the_reference": ["Cd 0.000 0.000 0.000", "P 2.036 1.175 -0.838", "P -2.036 1.175 -0.838", "P 0.000 -2.351 -0.838", "P -0.001 0.003 2.500", "Ga 1.927 -1.110 3.181", "Ga -1.927 -1.110 3.181", "Ga 1.921 -3.376 -0.022", "Ga 0.000 2.228 3.181", "Ga 1.963 3.353 -0.022", "Ga 3.885 0.024 -0.022", "Ga -1.921 -3.376 -0.022", "Ga -3.884 0.024 -0.022", "Ga -1.963 3.352 -0.022", "Ga 1.962 1.131 -3.162", "Ga -1.962 1.131 -3.162", "Ga 0.000 -2.268 -3.163"]}, "run_times": ["r²SCAN relaxation of the perfect crystal, in VASP (2 atoms): 101 s on 16 vCPUs (AMD EPYC).", "r²SCAN relaxation of a fault, with single points of it and of the perfect crystal, in VASP, 2 runs (24 to 44 atoms): 534 to 1,458 s each on 32 vCPUs (AMD EPYC).", "a search of a guest's sites and forms on the learned potential PET-MAD (288 atoms): 94 s on 16 vCPUs (Intel Xeon).", "r²SCAN runs of the wide cell without a guest, in VASP, 2 runs (288 atoms): 1,024 to 5,786 s each on 32 vCPUs (AMD EPYC).", "r²SCAN relaxation and single point of a guest at one site, in VASP, 6 runs (288 atoms): 3,331 to 6,038 s each on 32 vCPUs (AMD EPYC, Intel Xeon).", "HSE06 single points on r²SCAN's structures, in VASP, 3 runs (288 atoms): 6,708 to 7,616 s each on 32 vCPUs (AMD EPYC).", "PBEsol search for the perfect crystal's volume, in VASP (2 atoms): 11 s on 16 vCPUs (AMD EPYC).", "PBEsol single points on r²SCAN's structures, in VASP, 3 runs (288 atoms): 545 to 856 s each on 32 vCPUs (AMD EPYC)."]}